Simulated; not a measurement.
{"formula": "BaPdPtSn2", "space_group": "P4/nmm", "property": "surface energy and work function", "of": {"face": "(1 0 1)", "termination": "half a plane of Ba, with PdSn at 1.11 Å beneath it as cut"}, "method": {"name": "r²SCAN on a slab", "program": "dft"}, "notes": ["The cut leaves half of one plane on each side, and a face that ends in a whole plane can have very different values.", "The slab is bare and stoichiometric. A learned potential (PET-OMat) chose its cut and starting positions, from which r²SCAN relaxed it.", "The values leave out spin–orbit coupling."], "caution": "Some of these results are doubtful; see the notes after them.", "values": {"surface_energy_J_per_m2": null, "work_function_eV": null}, "structure": {"origin_choice": 2, "cell": {"a": 4.802, "c": 10.542}, "sites": [["Ba", "2c", 0.25, 0.25, 0.2467], ["Pd", "2a", 0.75, 0.25, 0], ["Pt", "2c", 0.25, 0.25, 0.6249], ["Sn", "2b", 0.75, 0.25, 0.5], ["Sn", "2c", 0.25, 0.25, 0.8823]], "relaxed_in": "r²SCAN", "starting_structure": "a guess, made by putting other elements into another crystal's structure, and relaxing or resizing it with learned potentials", "slab": {"atoms": 30, "thickness_A": 13.1, "surface_cell": {"a": 4.8, "b": 11.58, "gamma": 90.0}}}, "ground_state": {"method": "r²SCAN", "program": "dft", "energy_above_hull_meV_per_atom": 0, "magnetic_order": "none"}, "notes_on_the_results": {"notes": ["More than 3.5 Å below the face, neighbouring atoms move 0.5 Å against each other as the slab relaxes, so it may no longer be a piece of this crystal. So its figures are unreliable, and none is given as a value.", "The cut breaks 14.4 Ba–Sn (3.59 to 3.84 Å), 10.8 Ba–Pd (3.54 Å), 7.2 Ba–Pt (3.66 Å), 3.6 Pd–Sn (2.70 Å) and 3.6 Pt–Sn (2.74 Å) bonds per nm², for the two new faces together."], "on_the_method": {"known_error": "None applies, since it gives no value."}}, "run_times": {"this_property": ["The learned potential PET-OMat, first guess at the structure, which DFT may not use (10 atoms): 8 s on 4 vCPUs (Intel Xeon).", "The learned potential PET-OMat, screening and relaxations of candidate slabs, 3 runs (at most 112 atoms): from 51 s (1 face) to 6.0 min (13 faces) on 16 vCPUs (AMD EPYC), summing to 8.2 min.", "r²SCAN relaxation in a fixed cell, 6 runs (cell with vacuum): from 49 s (30 atoms, 32 k-points, 5 steps) to 2.4 min (30 atoms, 32 k-points, 8 steps) on 16 vCPUs, summing to 8.8 min.", "r²SCAN single point, 10 runs: from 23 s (10 atoms, 1,008 k-points) to 1.9 min (30 atoms, 60 k-points, cell with vacuum) on 16 vCPUs (Intel Xeon), summing to 10 min.", "Together these used 7.2 vCPU-hours.", "These runs were for 6 cuts of its faces together."]}}